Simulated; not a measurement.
{"formula": "Ba3InRh2O9", "space_group": "P6_3/mmc", "property": "altermagnetism and spin splitting", "method": {"name": "r²SCAN", "program": "dft", "known_error": "Its classing of a given order agreed with a second analysis for all 137 antiferromagnets in our tests, so it is as sure as the calculated order and structure."}, "notes": ["The remaining notes are on the crystal's structure and ground state.", "r²SCAN can choose the wrong magnetic order, or give one to a crystal that really has none."], "caution": "The crystal's structure or ground state is in some doubt; see the notes after the results.", "structure": {"cell": {"a": 5.82, "c": 14.424}, "sites": [["Ba", "2b", 0, 0, 0.25], ["Ba", "4f", "1/3", "2/3", 0.0871], ["In", "2a", 0, 0, 0], ["Rh", "4f", "1/3", "2/3", 0.6604], ["O", "6h", 0.5156, 0.0312, 0.25], ["O", "12k", 0.1723, 0.3446, 0.5847]], "relaxed_in": "r²SCAN", "starting_structure": "a guess, made by putting other elements into another crystal's structure, and relaxing or resizing it with learned potentials"}, "values": {"is_altermagnet": false, "largest_spin_moment_within_a_sphere_μB": 0.72}, "ground_state": {"method": "r²SCAN", "program": "dft", "energy_above_hull_meV_per_atom": 0, "magnetic_order": "antiferromagnetic"}, "notes_on_the_results": {"notes": ["In the calculated order, spins are parallel out to 2.59 Å, and opposed in 1/3 of the Rh–Rh pairs at 5.72 Å and in 2/3 at 5.82 Å. The real crystal's pattern can be another.", "It isn't an altermagnet, since a translation takes one spin's atoms to the other's, which makes the two spins' bands the same at every k-point. None of the orders that were searched is one.", "The remaining notes are on the crystal's structure and ground state.", "Without a U, the gap in r²SCAN of a compound with moments on an open d shell can be several times too narrow.", "The ground state leaves out spin–orbit coupling, which is strong on Rh, and can change or remove the moments, and with them the order and any gap."]}}